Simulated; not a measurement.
{"formula": "BaTaH7", "space_group": "P2_1", "property": "effective masses", "method": {"name": "r²SCAN without spin–orbit coupling or phonons, as the bare bands' conductivity masses, averaged over each edge's carriers at 300 K", "program": "The DFT code and BoltzTraP2 26.3.1", "known_error": "In our tests against HSE06 with spin–orbit coupling, r²SCAN's mean masses were 8% off for the electrons of 12 semiconductors and 13% off for the holes of nine, which were mostly too light."}, "notes": ["A carrier's mass is the harmonic mean over directions.", "The distance to the next band is the least at one k-point, among the states within 0.1 eV of the edge.", "Spin–orbit coupling on its heavy atoms can change the masses markedly.", "Coordinates of k are in the reciprocal axes of the conventional cell.", "The remaining notes are on the crystal's structure and ground state.", "The gap in r²SCAN is typically 20 to 30% too narrow, by our tests."], "values": {"electron_mass_mₑ": 1.0, "electron_masses_by_direction_mₑ": {"along b": 0.72, "at 7° from the normal to the bc plane": 1.1, "at 7° from c": 1.8}, "electron_density_of_states_mass_mₑ": 1.1, "effective_density_of_conduction_states_at_300_K_per_cm3": 2.8e+19, "conduction_bottom_at": "Γ", "distance_to_the_next_conduction_band_eV": 0.83, "hole_mass_mₑ": 1.6, "hole_masses_by_direction_mₑ": {"at 5° from a": 0.75, "along b": 2.4, "at 5° from the normal to the ab plane": 8.2}, "hole_density_of_states_mass_mₑ": 3.5, "effective_density_of_valence_states_at_300_K_per_cm3": 1.7e+20, "valence_top_at": "near k = (0, 0.14, 0)", "distance_to_the_next_valence_band_eV": 1.73}, "structure": {"cell": {"a": 5.737, "b": 5.157, "c": 7.026, "beta": 111.79}, "sites": [["Ba", "2a", 0.1418, 0, 0.2967], ["Ta", "2a", 0.4089, -0.0136, 0.8743], ["H", "2a", 0.0869, 0.0024, 0.8783], ["H", "2a", 0.1949, 0.8054, 0.6532], ["H", "2a", 0.2508, 0.2135, 0.6581], ["H", "2a", 0.2863, 0.3797, 0.9505], ["H", "2a", 0.3587, 0.7545, 0.0709], ["H", "2a", 0.4341, 0.466, 0.3134], ["H", "2a", 0.4955, 0.6398, 0.8537]], "relaxed_in": "r²SCAN", "starting_structure": "a guess, made by putting other elements into another crystal's structure, and relaxing or resizing it with learned potentials"}, "ground_state": {"method": "r²SCAN", "program": "dft", "energy_above_hull_meV_per_atom": 0, "magnetic_order": "none"}, "run_times": {"this_property": ["r²SCAN single point with band energies, 5 runs (18 atoms, 60 k-points): from 7 s (bands at 285 k-points) to 26 s (bands at 320 k-points) on 16 vCPUs, summing to 76 s.", "r²SCAN single point with band energies (18 atoms, 60 k-points, bands at 1 k-point): 14 s on 4 vCPUs (Intel Xeon).", "BoltzTraP2, band interpolation and Boltzmann transport (18 atoms, 2 bands, 609 irreducible k-points): 8 s on 4 vCPUs (AMD EPYC).", "Together these used 22 vCPU-minutes."]}}